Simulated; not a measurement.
{"property": "local vibrational modes of a defect", "host": "polar orthorhombic HfO₂", "formula": "HfO2", "defect": "C on a site of O paired with Y on a site of Hf", "symbol": "C_O–Y_Hf", "charge": "0", "space_group_of_the_host": "Pca2_1", "series": ["Local modes of C on a site of O paired with another defect, in polar orthorhombic HfO₂", "Local modes of C_O–Y_Hf in polar orthorhombic HfO₂, by charge", "Local modes of C_O–Y_Hf(0) across hosts"], "method": "Every value is calculated by DFT, and not measured, in the plane-wave PAW program VASP 6.6.1, and is in the meta-GGA r²SCAN unless it's under another method's name. The cell has 96 sites, on the lattice of r²SCAN in our DFT code, with one mean-value k-point, a cutoff of 500 eV and the PAW files C_GW_new, Hf_sv_GW, O_GW_new and Y_sv. Each run began with a rough one in PBEsol. The form and spin that it starts from were the lowest at this charge in HSE06, in a search of many sites, shapes and spins in our DFT code, on an earlier build, in which this charge is stable for some Fermi levels. That leaves out states whose carrier spreads into the host's bands. Such a search misses a lower form in about 4% of cases. r²SCAN relaxed that start, and moved the light atom (C#1) by ±0.02 Å along three axes. The other force constants began as the perfect supercell's in r²SCAN, with guessed springs for new bonds. Those that a local mode needs were then calculated, by further moves along it, until at least 95% of it lay along calculated moves. That analysis is by our own code. To compare methods, the screened hybrid HSE06 and the GGAs PBEsol and RPBE were each set to relax the defect in that cell, and to move it there along the highest of those modes, up to three (only the highest of a degenerate set), allowing for a small change in their shape. All keep that one lattice. Each method's own would change its values. There is no dispersion term, spin–orbit coupling, temperature or zero-point expansion of the lattice.", "lab_check": "For modes of heavier atoms, r²SCAN passed a check against 45 measured lines in semiconductors, with none in an oxide. It found no mode for one. Its harmonic values of the rest were 2.0% off on average and 9% at worst, and its changes between defects in one host were 8% off, with the right sign in 269 of the 270 that were over 3%. HSE06 was about 2% off, and PBEsol and RPBE 3 to 4% too low. Over both H and heavier atoms, 45 isotope shifts were 4.6% off. Most of the measured lines were read in abstracts, reviews and tables, and no mode in a gap of the host's bands was among them.", "known_error": "In 95 defects in oxides, nitrides and other crystals with wide gaps, a cell of about twice this size changed local modes by 0.5% on average and 2.6% at most, but for one that relaxed otherwise. A 2×2×2 k-mesh changed those of about 120 defects by 0.2% on average and 3% at most. Harder PAW files at 950 eV changed 115 defects' modes by 0.5% on average and 7% at most. Moving every atom changed three defects' by at most 0.2%. A mode near a band's edge can count as local in one cell and not in another, and one can be missed if it's weakly localised, above all in a gap, or if it lies mostly on a displaced neighbour. Under 1,000 cm⁻¹ HSE06's values, which come from its forces, are now and then rough. ", "definitions": "A local mode here lies outside the perfect crystal's phonon bands (over 1% above their top, or in a gap and 2.5% clear of them), and has at least 30% of its kinetic energy on the light atoms and their neighbours. The defect's other atoms may have modes of their own, which are given apart, and only where they were calculated and lie over 2% above the bands. The point group is that of the atoms within about 3 Å of the defect, to 0.05 Å. Modes that it makes degenerate are given as one, at their mean, since the cell's shape and its k-points can split them, and can lower the point group too. Wavenumbers are harmonic unless they're called anharmonic, and are for each element's commonest isotope. Whether a mode shows in infrared absorption or Raman scattering isn't calculated. A light atom's force constants and own wavenumbers are with every other atom held, along its three principal axes, and aren't lines of a spectrum. Its quartiles are those of the wavenumbers among which its kinetic energy along that axis is shared once all atoms move. Inside the host's bands these are rough, since they rest mostly on the perfect crystal's force constants, and are no sharp lines. A small v is a vacancy.", "notes": ["In the search this charge was stable over less than 0.15 eV of Fermi levels in HSE06, so it may not occur in equilibrium."], "structure_in_r²SCAN": {"shape": "One Y lies on a 7-fold site of Hf, with 7 O at 2.16 to 2.99 Å and 1 C at 2.61 Å. One C lies 0.55 Å from a 4-fold site of O, with 1 O at 1.46 Å, 3 Hf at 2.20 to 2.39 Å and 1 Y at 2.61 Å. Those two atoms are 2.61 Å apart.", "point_group": "C1", "atoms_Å": {"C#1": "0.000 0.000 0.000", "O#2": "0.048 0.031 1.462", "Hf#3": "1.814 1.032 0.699", "Hf#4": "-1.250 -1.654 0.821", "Hf#5": "-1.396 0.846 -1.740", "Y#6": "1.292 -1.537 -1.665"}, "largest_force_left_eV/Å": 0.007}, "electrons_in_r²SCAN": {"net_spin_μB": 1, "moments_in_the_atoms'_spheres_μB": {"C#1": 0.41, "O#2": 0.07, "Hf#5": 0.08}, "least_gap_within_one_spin_at_the_k_point_eV": 2.28, "energies_of_other_net_spins_above_it_unrelaxed_eV": {"3 μB": 3.72}}, "top_of_the_host's_phonon_bands_in_r²SCAN": "786 cm⁻¹, from the force constants of a perfect cell of 144 sites. Those lack the long-range field of the longest longitudinal optical waves, which may lie higher, or in a gap. Without that field a gap among the optical bands can also close, and a mode in it then isn't listed.", "local_modes": [{"r²SCAN_wavenumber_cm⁻¹": 893, "degeneracy": 1, "lies": "14% above the host's phonon bands", "motion": "It mainly stretches O#2–C#1.", "shares_of_its_kinetic_energy": {"C#1": 0.61, "O#2": 0.36}, "moves_for_a_longest_of_1": {"C#1": "-0.16 -0.03 -0.99", "O#2": "-0.02 0.03 0.67"}, "changes_of_bonds_with_those_moves": {"C#1–O#2": 1.66, "C#1–Hf#3": 0.47, "C#1–Hf#4": 0.25, "C#1–Hf#5": -0.81, "C#1–Y#6": -0.58}, "isotopes_in_r²SCAN": [{"change": "¹³C in place of ¹²C at C#1", "wavenumber_cm⁻¹": 872, "shift_cm⁻¹": -21.1}, {"change": "¹⁸O in place of ¹⁶O at O#2", "wavenumber_cm⁻¹": 875, "shift_cm⁻¹": -18.0}], "by_method_cm⁻¹": {"r²SCAN": 893, "HSE06": 963, "PBEsol": 921, "RPBE": 883}, "methods'_range_as_%_of_their_mean": 8.7}], "light_atoms_in_r²SCAN": [{"atom": "C#1", "neighbours_Å": {"O#2": 1.463, "Hf#3": 2.201, "Hf#4": 2.23, "Hf#5": 2.386, "Y#6": 2.608}, "principal_axes": [{"axis": "-0.32 -0.11 -0.94", "force_constant_eV/Å²": 23.9, "own_wavenumber_cm⁻¹": 736, "quartiles_cm⁻¹": [310, 890, 890]}, {"axis": "0.75 0.58 -0.32", "force_constant_eV/Å²": 18.2, "own_wavenumber_cm⁻¹": 642, "quartiles_cm⁻¹": [630, 640, 710]}, {"axis": "0.58 -0.81 -0.10", "force_constant_eV/Å²": 10.3, "own_wavenumber_cm⁻¹": 482, "quartiles_cm⁻¹": [390, 470, 530]}]}], "bonds_by_method_Å": {"C#1–O#2": {"r²SCAN": 1.463, "HSE06": 1.44, "PBEsol": 1.445, "RPBE": 1.466}}, "host_crystal": {"primitive_cell_Å": ["0.0000 5.0301 0.0000", "0.0000 0.0000 5.0588", "5.2461 0.0000 0.0000"], "supercell_matrices": {"96 sites": [[0, 0, 2], [1, 2, 0], [-2, 0, 1]]}}, "run_times": ["r²SCAN relaxation, force constants and local modes, in VASP, in the small cell (96 atoms): 4,255 s on 32 vCPUs (AMD EPYC).", "HSE06 relaxation and displacements, in VASP, in the small cell (96 atoms): 10,414 s on 32 vCPUs (AMD EPYC).", "PBEsol relaxation and displacements, in VASP, in the small cell (96 atoms): 1,346 s on 32 vCPUs (Intel Xeon).", "RPBE relaxation and displacements, in VASP, in the small cell (96 atoms): 1,073 s on 32 vCPUs (Intel Xeon).", "r²SCAN single point at another spin, in VASP, in the small cell (96 atoms): 194 s on 32 vCPUs (AMD EPYC)."]}